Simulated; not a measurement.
{"step": "N(CH3)3* → CH3N(CH2)CH3* + H*", "face": "γ-TiAl(110)", "method": "r²SCAN+rVV10 single points in two plane-wave PAW programs, our DFT code and VASP 6.6.1 (at 600 eV, mostly on its GW or hard potentials, with real-space projectors and from a rough start in RPBE), on a saddle and the minima on its two sides, as rev-vdW-DF2 made them from a learned potential's path. They share the slab of 84 atoms, the k-mesh and the smearing. Both values are without spin, so that they can be compared. rev-vdW-DF2 found no moment at the saddle, though r²SCAN may have a lower, magnetic state. The minima needn't be the lowest states of the reactants and products, and a star marks what is adsorbed. This tests the programs, and says nothing of the functional's own error.", "bonded": {"before": "N to 1 Al", "top": "N to 1 Al; H to 1 Ti", "after": "N to 1 Al; C to 1 Al; H to 1 Al and 2 Ti"}, "top_above_the_minimum_before_it_eV": {"our DFT code": 1.671, "VASP": 1.662, "difference": "0.009 eV, 0.5% of their mean size"}, "top_above_the_minimum_after_it_eV": {"our DFT code": 1.774, "VASP": 1.777, "difference": "0.003 eV, 0.2% of their mean size"}, "run_times": ["r²SCAN+rVV10 single point on a slab in our DFT code, with a search for lower electronic states, 3 runs (97 atoms): 159 to 509 s each on 16 vCPUs (AMD EPYC, Intel Xeon)."]}